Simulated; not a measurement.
{"formula": "Ca4Rh4Si3", "space_group": "C2/c", "property": "Bader charges", "method": {"name": "r²SCAN, with Bader's analysis of the density", "program": "our DFT code", "known_error": "In our tests on over 100 crystals, our DFT code's and VASP's mean charges of an element differed by 0.01 e in the median, and by about 0.3 e at most, in perchlorates, where our DFT code's match a calculation with all the electrons."}, "notes": ["Sites are numbered by element in the order of the structure's list, and are given only where an element's atoms differ by 0.05 e or more.", "A Bader charge is not an oxidation state: in a salt it's usually smaller, and in an alloy it also counts how the atoms share the space.", "Our own script averages the atoms' charges, and gives any maximum of the density on a bond between two like atoms of a non-metal or metalloid to those atoms.", "Electrons between the atoms, as in an electride, count as an atom's unless the density has a maximum there."], "values": {"mean_charges_e": {"Ca": 1.35, "Rh": -1.34, "Si": -0.02}, "charges_of_unlike_sites_e": {"Rh1": -1.37, "Rh2": -1.3}, "mean_basin_volumes_Å3": {"Ca": 13.5, "Rh": 25.2, "Si": 18.7}}, "structure": {"cell": {"a": 20.528, "b": 5.725, "c": 7.523, "beta": 107.68}, "sites": [["Ca", "8f", 0.0684, 0.1356, 0.1687], ["Ca", "8f", 0.1711, 0.3786, 0.9137], ["Rh", "8f", 0.0612, 0.3611, 0.527], ["Rh", "8f", 0.2212, 0.1334, 0.3162], ["Si", "4e", 0, 0.5887, 0.25], ["Si", "8f", 0.1745, 0.14, 0.5663]], "relaxed_in": "r²SCAN", "starting_structure": "a guess, made by putting other elements into another crystal's structure, and relaxing or resizing it with learned potentials"}, "ground_state": {"method": "r²SCAN", "program": "our DFT code", "energy_above_hull_meV_per_atom": 0, "magnetic_order": "none"}, "run_times": {"this_property": ["Our DFT code, r²SCAN single point with Bader charges (22 atoms, 243 k-points): 48 s on 16 vCPUs (AMD EPYC)."]}}